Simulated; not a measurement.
{"material": "P6₃mc BeO(11-20) on F-43m ZnTe(110)", "family": "junctions of semiconductors and insulators", "design": {"substrate": "ZnTe", "film": "BeO", "fit": 1}, "method": "One abrupt interface between two stoichiometric slabs in vacuum, at 0 K, with the film strained to the substrate. Indices are on the axes of each space group's standard setting. Each crystal was relaxed beforehand in r²SCAN+rVV10 in VASP. The learned potential PET-MAD ranked its faces and endings, and with D3 chose the arrangement, and but for magnetic metals and some other magnets set the film's thinning and inner displacements and each slab's far face, which DFT holds as they are. r²SCAN+rVV10 in our DFT code (PAW, 480 eV, dipole correction) relaxed up to 6 Å on each side of the interface, and the same atoms of each slab alone, for up to three pairs of endings. The values are those of the pair with the highest work of separation less the cost of its two cuts, which is the potential's less what the bare slabs gain in DFT. Band edges are those of the unstrained bulk crystals in HSE06, plus any spin–orbit shift from r²SCAN in VASP, lined up by the atoms' potentials in each slab's middle, and followed to the interface along any field there.", "check_against_measurements": {"summary": "The valence offsets were compared with published measurements on 103 pairs, whatever face was measured, and the conduction offsets on 40, many of them derived from measured gaps. They were 0.91 and 0.93 eV off (root mean square). Half of the valence offsets were within 0.38 eV, but 19 missed by over 1 eV, and the worst by 3.9 eV. Sorted afterwards, those with a face that is said to be made neutral by a partly filled plane, or with a warning of a field, did no better than predicting no change, and those with a gap of over 6 eV were about 1.2 eV off. The work and the dipole are unchecked. About a fifth of the library was added after this comparison: most of its magnets, ordered alloys and semimetals, every crystal of over 24 atoms, and those with Pr, Nd or a noble gas.", "properties": {"valence offset": {"bar": "missed, with a mean error in a change of 0.92 eV, against a bar of 0.35 and 1.76 for predicting no change", "least_change_taken_as_resolved": "0.95 eV"}, "conduction offset": {"bar": "missed, with a mean error in a change of 0.70 eV, against a bar of 0.35 and 1.42 for predicting no change", "least_change_taken_as_resolved": "0.95 eV"}}}, "known_limit": "Our DFT code often warns that a k-mesh, which is shifted off Γ, lacks the crystal's symmetry. For 107 bulk crystals with that warning, the HSE06 gaps were within 0.1 eV of VASP's. Its effect on the slabs is untested.", "warnings": ["Nothing tests how far the two crystals would react in time, or whether this interface could be grown. Other faces, endings or oxygen contents can give very different values."], "substrate": {"formula": "ZnTe", "space_group": "F-43m", "lattice_lengths_A": [6.085, 6.085, 6.085], "face": "(110)", "cells_in_the_ending": 1, "outer_planes_before_relaxing": "ZnTe, ZnTe at 2.2 Å", "on_the_relaxed_bare_face": "each element's outermost atom lies at a depth of 0.0 Å for Te and 0.7 Å for Zn", "hse06_gap_eV": 2.03, "r2scan_rvv10_gap_without_spin_orbit_coupling_eV": 1.83, "spin_orbit_coupling_included": true, "bare_ionisation_energy_eV": 5.37, "bare_electron_affinity_eV": 3.34}, "film": {"formula": "BeO", "space_group": "P6_3mc", "lattice_lengths_A": [2.689, 2.689, 4.366], "face": "(11-20)", "cells_in_the_ending": 1, "outer_planes_before_relaxing": "Be₂O₂, Be₂O₂ at 1.3 Å, Be₂O₂ at 2.7 Å", "on_the_relaxed_bare_face": "each element's outermost atom lies at a depth of 0.0 Å for O and 0.2 Å for Be", "note": "The lattice lengths are the unstrained crystal's, and the bare levels the strained film's.", "hse06_gap_eV": 9.59, "r2scan_rvv10_gap_without_spin_orbit_coupling_eV": 8.51, "spin_orbit_coupling_included": false, "bare_ionisation_energy_eV": 8.51, "bare_electron_affinity_eV": -1.09}, "fit": "4 cells of BeO(11-20) on 3 of ZnTe(110), with [0001] along [1-10], in 78.6 Å² and 246 atoms; the film is strained by −1.5% and −2.0% in the plane and +1.0% along its normal", "values": {"valence_offset_eV": -3.22, "conduction_offset_eV": 4.34, "work_of_separation_J_per_m2": 0.19, "shortest_distance_across_A": 3.17, "interface_dipole_eV": -0.09, "alignment": "straddling (type I), with the lower conduction edge in ZnTe and the higher valence edge in ZnTe"}, "standard_errors": {}, "definitions": {"valence_offset_eV": "The film's valence edge less the substrate's.", "conduction_offset_eV": "The film's conduction edge less the substrate's.", "work_of_separation_J_per_m2": "The energy to part the interface into two relaxed slabs, with the film still strained.", "shortest_distance_across_A": "The shortest distance between an atom of the substrate and one of the film.", "interface_dipole_eV": "How far joining raises the film's levels against the substrate's, from where a common vacuum level puts them."}, "search": ["the learned potential PET-MAD, with D3's dispersion, relaxed 32 placings, and has a work of separation of 0.22 J/m² for this one", "ZnTe ends, before relaxing and in one cell of its face, in ZnTe, ZnTe at 2.2 Å", "BeO ends, before relaxing and in one cell of its face, in Be₂O₂, Be₂O₂ at 1.3 Å, Be₂O₂ at 2.7 Å"], "other_endings": [], "bonding": "shortest distance across 3.17 Å (O–Te, the film's atom first); contacts within 1.17 times their covalent radii and 0.7 Å of both atoms' shortest: none", "structure": {"cell_A": [[4.303, 0.0, 0.0], [0.0, 18.256, 0.0], [0.0, 0.0, 50.4]], "symbols": "Zn Te Zn Te Zn Te Zn Te Zn Te Zn Te Zn Te Zn Te Zn Te Zn Te Zn Te Zn Te Zn Te Zn Te Zn Te Zn Te Zn Te Zn Te Zn Te Zn Te Zn Te Zn Te Zn Te Zn Te Zn Te Zn Te Zn Te Be Be O O Be Be O O Be Be O O Be Be O O Be Be O O Be Be O O Be Be O O Be Be O O Be Be O O Be Be O O Be Be O O Be Be O O Be Be O O Be Be O O Be Be O O Be Be O O Be Be O O Be Be O O Be Be O O Be Be O O Be Be O O Be Be O O Be Be O O Be Be O O Be Be O O Be Be O O Be Be O O Be Be O O Be Be O O Be Be O O Be Be O O Be Be O O Be Be O O Be Be O O Be Be O O Be Be O O Be Be O O Be Be O O Be Be O O Be Be O O Be Be O O Be Be O O Be Be O O Be Be O O Be Be O O Be Be O O Be Be O O Be Be O O", "substrate_atoms": 54, "positions_from_the_learned_potential_A": [[4.3, 17.79, 8.23], [2.15, 4.4, 7.5], [2.15, 3.06, 9.77], [4.3, 1.53, 9.87], [0.0, 6.07, 12.02], [2.15, 4.55, 11.97], [2.15, 3.04, 14.14], [0.0, 1.52, 14.14], [0.0, 0.0, 16.29], [2.15, 4.56, 16.29], [2.15, 3.04, 18.44], [0.0, 1.52, 18.44], [0.01, 18.23, 20.56], [2.15, 4.55, 20.58], [2.16, 3.02, 22.74], [4.3, 1.49, 22.7], [4.27, 17.83, 24.44], [2.15, 4.31, 24.99], [4.3, 5.62, 8.23], [2.15, 10.49, 7.5], [2.15, 9.14, 9.77], [4.3, 7.61, 9.87], [0.0, 12.16, 12.02], [2.15, 10.63, 11.97], [2.15, 9.13, 14.14], [0.0, 7.61, 14.14], [0.0, 6.09, 16.29], [2.15, 10.65, 16.29], [2.15, 9.13, 18.44], [0.0, 7.61, 18.44], [0.0, 6.08, 20.59], [2.16, 10.63, 20.6], [2.15, 9.14, 22.82], [0.0, 7.59, 22.75], [4.3, 5.58, 24.39], [2.2, 10.58, 24.99], [4.3, 11.7, 8.23], [2.15, 16.57, 7.5], [2.15, 15.23, 9.77], [4.3, 13.7, 9.87], [0.0, 18.25, 12.02], [2.15, 16.72, 11.97], [2.15, 15.21, 14.14], [0.0, 13.69, 14.14], [0.0, 12.17, 16.29], [2.15, 16.73, 16.29], [2.15, 15.21, 18.44], [0.0, 13.69, 18.44], [0.0, 12.17, 20.59], [2.16, 16.72, 20.6], [2.16, 15.29, 22.85], [0.01, 13.76, 22.69], [0.06, 11.79, 24.34], [2.12, 16.6, 25.12], [3.26, 16.26, 42.71], [1.11, 12.9, 42.71], [1.76, 16.1, 42.89], [3.92, 13.06, 42.9], [3.37, 13.84, 41.6], [1.22, 15.33, 41.6], [1.74, 13.8, 41.56], [3.89, 15.36, 41.56], [3.36, 16.11, 40.19], [1.21, 13.06, 40.19], [1.74, 16.09, 40.2], [3.89, 13.08, 40.2], [3.37, 13.82, 38.85], [1.21, 15.34, 38.85], [1.74, 13.81, 38.85], [3.89, 15.35, 38.85], [3.37, 16.1, 37.49], [1.21, 13.06, 37.49], [1.74, 16.09, 37.49], [3.89, 13.07, 37.49], [3.37, 13.82, 36.14], [1.21, 15.34, 36.14], [1.74, 13.81, 36.14], [3.89, 15.35, 36.14], [3.37, 16.1, 34.78], [1.21, 13.06, 34.78], [1.74, 16.09, 34.78], [3.89, 13.07, 34.78], [3.37, 13.82, 33.42], [1.21, 15.34, 33.42], [1.74, 13.81, 33.42], [3.89, 15.35, 33.42], [3.37, 16.1, 32.07], [1.21, 13.06, 32.07], [1.74, 16.09, 32.07], [3.89, 13.07, 32.07], [3.36, 13.83, 30.74], [1.21, 15.34, 30.73], [1.74, 13.8, 30.71], [3.89, 15.36, 30.71], [3.37, 16.12, 29.32], [1.22, 13.05, 29.32], [1.74, 16.08, 29.34], [3.89, 13.08, 29.35], [3.25, 13.98, 28.22], [1.12, 15.18, 28.18], [1.76, 13.81, 28.01], [3.92, 15.34, 28.02], [3.26, 11.7, 42.71], [1.11, 8.34, 42.71], [1.76, 11.54, 42.89], [3.92, 8.5, 42.9], [3.37, 9.27, 41.6], [1.22, 10.76, 41.6], [1.74, 9.24, 41.56], [3.89, 10.8, 41.56], [3.36, 11.54, 40.19], [1.21, 8.49, 40.19], [1.74, 11.52, 40.2], [3.89, 8.51, 40.2], [3.37, 9.26, 38.85], [1.21, 10.78, 38.85], [1.74, 9.24, 38.85], [3.89, 10.79, 38.85], [3.37, 11.54, 37.49], [1.21, 8.5, 37.49], [1.74, 11.53, 37.49], [3.89, 8.51, 37.49], [3.37, 9.26, 36.14], [1.21, 10.78, 36.14], [1.74, 9.24, 36.14], [3.89, 10.79, 36.14], [3.37, 11.54, 34.78], [1.21, 8.5, 34.78], [1.74, 11.53, 34.78], [3.89, 8.51, 34.78], [3.37, 9.26, 33.42], [1.21, 10.78, 33.42], [1.74, 9.24, 33.42], [3.89, 10.79, 33.42], [3.37, 11.54, 32.07], [1.21, 8.5, 32.08], [1.74, 11.53, 32.07], [3.89, 8.51, 32.08], [3.36, 9.26, 30.75], [1.21, 10.78, 30.74], [1.74, 9.24, 30.73], [3.89, 10.8, 30.72], [3.37, 11.55, 29.33], [1.22, 8.48, 29.35], [1.74, 11.52, 29.36], [3.89, 8.51, 29.37], [3.26, 9.41, 28.24], [1.11, 10.61, 28.22], [1.77, 9.24, 28.06], [3.92, 10.77, 28.03], [3.26, 7.13, 42.71], [1.11, 3.78, 42.71], [1.76, 6.97, 42.89], [3.92, 3.94, 42.9], [3.37, 4.71, 41.6], [1.22, 6.2, 41.6], [1.74, 4.68, 41.56], [3.89, 6.23, 41.56], [3.36, 6.98, 40.19], [1.21, 3.93, 40.19], [1.74, 6.96, 40.2], [3.89, 3.95, 40.2], [3.37, 4.69, 38.85], [1.21, 6.21, 38.85], [1.74, 4.68, 38.85], [3.89, 6.23, 38.85], [3.37, 6.97, 37.49], [1.21, 3.93, 37.49], [1.74, 6.96, 37.49], [3.89, 3.94, 37.49], [3.37, 4.69, 36.14], [1.21, 6.21, 36.14], [1.74, 4.68, 36.14], [3.89, 6.23, 36.14], [3.37, 6.97, 34.78], [1.21, 3.93, 34.78], [1.74, 6.96, 34.78], [3.89, 3.94, 34.78], [3.37, 4.69, 33.42], [1.21, 6.21, 33.42], [1.74, 4.68, 33.42], [3.89, 6.23, 33.42], [3.36, 6.98, 32.08], [1.21, 3.93, 32.08], [1.74, 6.97, 32.08], [3.89, 3.94, 32.08], [3.36, 4.7, 30.75], [1.21, 6.21, 30.75], [1.73, 4.68, 30.73], [3.89, 6.23, 30.72], [3.37, 7.0, 29.34], [1.21, 3.92, 29.35], [1.74, 6.96, 29.38], [3.89, 3.95, 29.37], [3.26, 4.86, 28.24], [1.1, 6.07, 28.25], [1.76, 4.71, 28.07], [3.92, 6.22, 28.02], [3.26, 2.57, 42.71], [1.11, 17.47, 42.71], [1.76, 2.41, 42.89], [3.92, 17.63, 42.9], [3.37, 0.14, 41.6], [1.22, 1.64, 41.6], [1.74, 0.11, 41.56], [3.89, 1.67, 41.56], [3.36, 2.42, 40.19], [1.21, 17.62, 40.19], [1.74, 2.39, 40.2], [3.89, 17.64, 40.2], [3.37, 0.13, 38.85], [1.21, 1.65, 38.85], [1.74, 0.12, 38.85], [3.89, 1.66, 38.85], [3.37, 2.41, 37.49], [1.21, 17.62, 37.49], [1.74, 2.4, 37.49], [3.89, 17.64, 37.49], [3.37, 0.13, 36.14], [1.21, 1.65, 36.14], [1.74, 0.12, 36.14], [3.89, 1.66, 36.14], [3.37, 2.41, 34.78], [1.21, 17.62, 34.78], [1.74, 2.4, 34.78], [3.89, 17.64, 34.78], [3.37, 0.13, 33.42], [1.21, 1.65, 33.42], [1.74, 0.12, 33.42], [3.89, 1.66, 33.42], [3.36, 2.41, 32.07], [1.21, 17.62, 32.07], [1.74, 2.4, 32.07], [3.89, 17.64, 32.07], [3.36, 0.13, 30.74], [1.21, 1.64, 30.74], [1.74, 0.11, 30.71], [3.89, 1.66, 30.71], [3.37, 2.43, 29.32], [1.22, 17.61, 29.32], [1.74, 2.4, 29.36], [3.89, 17.64, 29.35], [3.26, 0.3, 28.23], [1.11, 1.5, 28.22], [1.76, 0.14, 28.02], [3.92, 1.66, 28.01]], "relaxed_positions_A": [[4.3, 17.79, 8.23], [2.15, 4.4, 7.5], [2.15, 3.06, 9.77], [4.3, 1.53, 9.87], [0.0, 6.07, 12.02], [2.15, 4.55, 11.97], [2.15, 3.04, 14.14], [0.0, 1.52, 14.14], [0.0, 0.0, 16.29], [2.15, 4.56, 16.29], [2.15, 3.04, 18.44], [0.0, 1.52, 18.44], [0.0, 18.23, 20.55], [2.15, 4.56, 20.59], [2.16, 3.02, 22.74], [4.3, 1.49, 22.69], [4.27, 17.82, 24.41], [2.17, 4.33, 24.98], [4.3, 5.62, 8.23], [2.15, 10.49, 7.5], [2.15, 9.14, 9.77], [4.3, 7.61, 9.87], [0.0, 12.16, 12.02], [2.15, 10.63, 11.97], [2.15, 9.13, 14.14], [0.0, 7.61, 14.14], [0.0, 6.09, 16.29], [2.15, 10.65, 16.29], [2.15, 9.13, 18.44], [0.0, 7.61, 18.44], [-0.01, 6.09, 20.58], [2.15, 10.64, 20.61], [2.14, 9.15, 22.82], [-0.01, 7.61, 22.74], [4.32, 5.59, 24.35], [2.15, 10.59, 25.0], [4.3, 11.7, 8.23], [2.15, 16.57, 7.5], [2.15, 15.23, 9.77], [4.3, 13.7, 9.87], [0.0, 18.25, 12.02], [2.15, 16.72, 11.97], [2.15, 15.21, 14.14], [0.0, 13.69, 14.14], [0.0, 12.17, 16.29], [2.15, 16.73, 16.29], [2.15, 15.21, 18.44], [0.0, 13.69, 18.44], [-0.0, 12.16, 20.57], [2.15, 16.72, 20.6], [2.15, 15.29, 22.84], [-0.0, 13.77, 22.68], [0.0, 11.8, 24.32], [2.11, 16.59, 25.12], [3.26, 16.26, 42.75], [1.11, 12.91, 42.75], [1.77, 16.1, 42.93], [3.92, 13.07, 42.93], [3.37, 13.84, 41.64], [1.22, 15.33, 41.64], [1.74, 13.8, 41.6], [3.89, 15.36, 41.6], [3.36, 16.11, 40.23], [1.21, 13.06, 40.23], [1.74, 16.09, 40.24], [3.89, 13.08, 40.24], [3.37, 13.82, 38.89], [1.22, 15.34, 38.89], [1.74, 13.81, 38.89], [3.89, 15.35, 38.89], [3.37, 16.1, 37.53], [1.22, 13.06, 37.53], [1.74, 16.09, 37.53], [3.89, 13.07, 37.53], [3.37, 13.82, 36.18], [1.22, 15.34, 36.18], [1.74, 13.81, 36.18], [3.89, 15.35, 36.18], [3.37, 16.1, 34.82], [1.22, 13.06, 34.82], [1.74, 16.09, 34.82], [3.89, 13.07, 34.82], [3.37, 13.82, 33.46], [1.22, 15.34, 33.46], [1.74, 13.81, 33.46], [3.89, 15.35, 33.46], [3.37, 16.1, 32.1], [1.22, 13.06, 32.1], [1.74, 16.09, 32.1], [3.89, 13.08, 32.1], [3.37, 13.82, 30.76], [1.22, 15.34, 30.75], [1.74, 13.8, 30.74], [3.89, 15.36, 30.74], [3.38, 16.11, 29.33], [1.22, 13.05, 29.33], [1.74, 16.09, 29.36], [3.9, 13.07, 29.37], [3.27, 13.97, 28.22], [1.13, 15.2, 28.19], [1.77, 13.81, 28.03], [3.93, 15.34, 28.04], [3.26, 11.7, 42.75], [1.11, 8.34, 42.75], [1.77, 11.54, 42.93], [3.92, 8.5, 42.93], [3.37, 9.27, 41.64], [1.22, 10.76, 41.64], [1.74, 9.24, 41.6], [3.89, 10.8, 41.6], [3.36, 11.54, 40.23], [1.21, 8.49, 40.23], [1.74, 11.52, 40.24], [3.89, 8.51, 40.24], [3.37, 9.26, 38.89], [1.22, 10.78, 38.89], [1.74, 9.24, 38.89], [3.89, 10.79, 38.89], [3.37, 11.54, 37.53], [1.22, 8.5, 37.53], [1.74, 11.53, 37.53], [3.89, 8.51, 37.53], [3.37, 9.26, 36.18], [1.22, 10.78, 36.18], [1.74, 9.24, 36.18], [3.89, 10.79, 36.18], [3.37, 11.54, 34.82], [1.22, 8.5, 34.82], [1.74, 11.53, 34.82], [3.89, 8.51, 34.82], [3.37, 9.26, 33.46], [1.22, 10.78, 33.46], [1.74, 9.24, 33.46], [3.89, 10.79, 33.46], [3.37, 11.54, 32.1], [1.22, 8.5, 32.11], [1.74, 11.53, 32.11], [3.89, 8.51, 32.11], [3.37, 9.26, 30.77], [1.22, 10.78, 30.76], [1.74, 9.24, 30.76], [3.89, 10.8, 30.75], [3.38, 11.55, 29.34], [1.22, 8.49, 29.37], [1.74, 11.52, 29.38], [3.89, 8.51, 29.4], [3.26, 9.4, 28.24], [1.12, 10.62, 28.22], [1.77, 9.24, 28.08], [3.92, 10.77, 28.05], [3.26, 7.13, 42.75], [1.11, 3.78, 42.75], [1.77, 6.97, 42.93], [3.92, 3.94, 42.93], [3.37, 4.71, 41.64], [1.22, 6.2, 41.64], [1.74, 4.68, 41.6], [3.89, 6.23, 41.6], [3.36, 6.98, 40.23], [1.21, 3.93, 40.23], [1.74, 6.96, 40.24], [3.89, 3.95, 40.24], [3.37, 4.69, 38.89], [1.22, 6.22, 38.89], [1.74, 4.68, 38.89], [3.89, 6.23, 38.89], [3.37, 6.97, 37.53], [1.22, 3.93, 37.53], [1.74, 6.96, 37.53], [3.89, 3.94, 37.53], [3.37, 4.69, 36.18], [1.22, 6.22, 36.18], [1.74, 4.68, 36.18], [3.89, 6.23, 36.18], [3.37, 6.97, 34.82], [1.22, 3.93, 34.82], [1.74, 6.96, 34.82], [3.89, 3.94, 34.82], [3.37, 4.69, 33.46], [1.22, 6.22, 33.46], [1.74, 4.68, 33.46], [3.89, 6.23, 33.46], [3.37, 6.97, 32.11], [1.22, 3.93, 32.11], [1.74, 6.96, 32.11], [3.89, 3.94, 32.11], [3.36, 4.69, 30.77], [1.21, 6.21, 30.78], [1.73, 4.68, 30.76], [3.89, 6.23, 30.75], [3.37, 6.99, 29.35], [1.21, 3.92, 29.37], [1.74, 6.96, 29.4], [3.89, 3.95, 29.39], [3.26, 4.85, 28.24], [1.1, 6.08, 28.26], [1.76, 4.71, 28.1], [3.91, 6.22, 28.05], [3.26, 2.57, 42.75], [1.11, 17.47, 42.75], [1.77, 2.41, 42.93], [3.92, 17.63, 42.93], [3.37, 0.14, 41.64], [1.22, 1.64, 41.64], [1.74, 0.11, 41.6], [3.89, 1.67, 41.6], [3.36, 2.42, 40.23], [1.21, 17.62, 40.23], [1.74, 2.39, 40.24], [3.89, 17.64, 40.24], [3.37, 0.13, 38.89], [1.22, 1.65, 38.89], [1.74, 0.12, 38.89], [3.89, 1.66, 38.89], [3.37, 2.41, 37.53], [1.22, 17.63, 37.53], [1.74, 2.4, 37.53], [3.89, 17.64, 37.53], [3.37, 0.13, 36.18], [1.22, 1.65, 36.18], [1.74, 0.12, 36.18], [3.89, 1.66, 36.18], [3.37, 2.41, 34.82], [1.22, 17.63, 34.82], [1.74, 2.4, 34.82], [3.89, 17.64, 34.82], [3.37, 0.13, 33.46], [1.22, 1.65, 33.46], [1.74, 0.12, 33.46], [3.89, 1.66, 33.46], [3.37, 2.41, 32.1], [1.22, 17.62, 32.1], [1.74, 2.4, 32.11], [3.89, 17.64, 32.1], [3.37, 0.13, 30.76], [1.21, 1.65, 30.76], [1.74, 0.11, 30.74], [3.89, 1.67, 30.74], [3.37, 2.43, 29.34], [1.22, 17.61, 29.34], [1.74, 2.4, 29.39], [3.89, 17.64, 29.37], [3.26, 0.29, 28.23], [1.11, 1.52, 28.23], [1.76, 0.15, 28.05], [3.91, 1.66, 28.04]], "largest_force_eV_per_A": 0.045}, "run_times": ["structure search with the learned potential PET-MAD and D3 (246 atoms): 780 s on 16 vCPUs (AMD EPYC).", "r²SCAN+rVV10 potentials and edges of a bulk crystal in our DFT code, 2 runs (2 to 4 atoms): 3 to 4 s each on 16 vCPUs (AMD EPYC).", "HSE06 band edges of a bulk crystal in our DFT code, 2 runs (2 to 4 atoms): 4 to 26 s each on 16 vCPUs (AMD EPYC, Intel Xeon).", "r²SCAN+rVV10 relaxation of a slab in our DFT code, 3 runs (54 to 246 atoms): 59 to 960 s each on 16 vCPUs (AMD EPYC).", "r²SCAN+rVV10 single point of a slab in our DFT code, 3 runs (54 to 246 atoms): 59 to 366 s each on 16 vCPUs (AMD EPYC)."]}